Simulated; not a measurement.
{"step": "NHNH* → NHN* + H*", "face": "Mo(321)", "method": "r²SCAN+rVV10 single points in two plane-wave PAW programs, our DFT code and VASP 6.6.1 (at 600 eV, mostly on its GW or hard potentials, with real-space projectors and from a rough start in RPBE), on a saddle and the minima on its two sides, as rev-vdW-DF2 made them from a learned potential's path. They share the slab of 66 atoms, the k-mesh and the smearing. Both values are without spin, so that they can be compared. rev-vdW-DF2 found no moment at the saddle, though r²SCAN may have a lower, magnetic state. The minima needn't be the lowest states of the reactants and products, and a star marks what is adsorbed. This tests the programs, and says nothing of the functional's own error.", "bonded": {"before": "N to 3 Mo; N to 2 Mo", "top": "N to 3 Mo; H to 1 Mo; N to 2 Mo", "after": "N to 3 Mo (×2); H to 3 Mo"}, "top_above_the_minimum_before_it_eV": {"our DFT code": 0.39, "VASP": 0.385, "difference": "0.005 eV, 1.3% of their mean size"}, "top_above_the_minimum_after_it_eV": {"our DFT code": 1.479, "VASP": 1.481, "difference": "0.002 eV, 0.1% of their mean size"}, "run_times": ["r²SCAN+rVV10 single point on a slab in our DFT code, with a search for lower electronic states, 3 runs (70 atoms): 195 to 272 s each on 16 vCPUs (AMD EPYC)."]}